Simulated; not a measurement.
{"formula": "Y2Ni3AgSi4", "space_group": "P-4m2", "property": "Bader charges", "method": {"name": "r²SCAN, with Bader's analysis of the density", "program": "our DFT code", "known_error": "In our tests on over 100 crystals, our DFT code's and VASP's mean charges of an element differed by 0.01 e in the median, and by about 0.3 e at most, in perchlorates, where our DFT code's match a calculation with all the electrons."}, "notes": ["Sites are numbered by element in the order of the structure's list, and are given only where an element's atoms differ by 0.05 e or more.", "A Bader charge is not an oxidation state: in a salt it's usually smaller, and in an alloy it also counts how the atoms share the space.", "Our own script averages the atoms' charges, and gives any maximum of the density on a bond between two like atoms of a non-metal or metalloid to those atoms.", "Electrons between the atoms, as in an electride, count as an atom's unless the density has a maximum there."], "values": {"mean_charges_e": {"Y": 1.73, "Ni": -0.82, "Ag": -0.62, "Si": -0.09}, "charges_of_unlike_sites_e": {"Ni1": -0.36, "Ni2": -1.05, "Si1": 0.1, "Si2": 0.09, "Si3": -0.29}, "mean_basin_volumes_Å3": {"Y": 14.5, "Ni": 15.0, "Ag": 18.3, "Si": 15.7}}, "structure": {"cell": {"a": 3.999, "c": 9.692}, "sites": [["Y", "2g", 0, 0.5, 0.2602], ["Ni", "1a", 0, 0, 0], ["Ni", "2g", 0, 0.5, 0.6175], ["Ag", "1b", 0.5, 0.5, 0], ["Si", "1c", 0.5, 0.5, 0.5], ["Si", "1d", 0, 0, 0.5], ["Si", "2g", 0, 0.5, 0.8518]], "relaxed_in": "r²SCAN", "starting_structure": "a guess, made by putting other elements into a known structure and scaling its cell"}, "ground_state": {"method": "r²SCAN", "program": "our DFT code", "energy_above_hull_meV_per_atom": 59, "magnetic_order": "none"}, "run_times": {"this_property": ["Our DFT code, r²SCAN single point with Bader charges (10 atoms, 588 k-points): 40 s on 4 vCPUs (AMD EPYC)."]}}